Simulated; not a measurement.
{"formula": "Ti10Sn6Sb", "space_group": "P-31m", "property": "Bader charges", "method": {"name": "r²SCAN, with Bader's analysis of the density", "program": "our DFT code", "known_error": "In our tests on over 100 crystals, our DFT code's and VASP's mean charges of an element differed by 0.01 e in the median, and by about 0.3 e at most, in perchlorates, where our DFT code's match a calculation with all the electrons."}, "notes": ["Sites are numbered by element in the order of the structure's list, and are given only where an element's atoms differ by 0.05 e or more.", "A Bader charge is not an oxidation state: in a salt it's usually smaller, and in an alloy it also counts how the atoms share the space.", "Our own script averages the atoms' charges, and gives any maximum of the density on a bond between two like atoms of a non-metal or metalloid to those atoms.", "Electrons between the atoms, as in an electride, count as an atom's unless the density has a maximum there.", "The values leave out spin–orbit coupling."], "caution": "The crystal's structure or ground state is in some doubt; see the notes after the results.", "structure": {"cell": {"a": 8.189, "c": 5.589}, "sites": [["Ti", "2c", "1/3", "2/3", 0], ["Ti", "2d", "1/3", "2/3", 0.5], ["Ti", "6k", 0.2668, 0, 0.2736], ["Sn", "6k", 0.3893, 0, 0.7558], ["Sb", "1a", 0, 0, 0]], "relaxed_in": "r²SCAN", "starting_structure": "a guess, made by putting other elements into another crystal's structure, and relaxing or resizing it with learned potentials"}, "values": {"mean_charges_e": {"Ti": 1.06, "Sn": -1.54, "Sb": -1.38}, "charges_of_unlike_sites_e": {"Ti1": 0.99, "Ti2": 0.99, "Ti3": 1.11}, "mean_basin_volumes_Å3": {"Ti": 12.8, "Sn": 28.0, "Sb": 28.0}}, "ground_state": {"method": "r²SCAN", "program": "our DFT code", "energy_above_hull_meV_per_atom": 0, "magnetic_order": "antiferromagnetic"}, "notes_on_the_results": {"notes": ["The remaining notes are on the crystal's structure and ground state.", "Only some starts reach its moments, and DFT often gives such a metal moments that the real one lacks, so this one's may not be real."]}, "run_times": {"this_property": ["Our DFT code, r²SCAN single point with Bader charges (34 atoms, 180 k-points, spin-polarised): 2.1 min on 16 vCPUs (AMD EPYC)."]}}